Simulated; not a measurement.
{"property": "how strain changes a point defect's energies", "host": "silicon", "formula": "Si", "defect": "In on a site of Si paired with Zn on a site of Si", "symbol": "In_Si–Zn_Si", "method": "Plane-wave PAW DFT, in a supercell of 256 sites with one k-point away from Γ, Gaussian smearing of 0.01 eV and no symmetry, at 0 K and without vibrations, dispersion or spin–orbit coupling. Each charge starts from its own lowest site, structure and spin, which a search of many sites, rebonded shapes and random moves had found in r²SCAN and HSE06, without strain and with an older build. HSE06 relaxed the atoms to 0.005 eV/Å without strain, and to 0.01 at each strain of the series. DD-r²SCAN and r²SCAN each moved the atoms again, without strain. Each method has its own lattice and elastic constants, and its cutoff's middle is 390 eV in HSE06, 450 eV in DD-r²SCAN and 450 eV in r²SCAN. DD-r²SCAN is a dielectric-dependent global hybrid on r²SCAN, whose 8.5% of exact exchange is the inverse of r²SCAN's optical permittivity. G₀W₀ gives only the slope of the host's gap, on r²SCAN's orbitals and lattice and among 6×6×6 k-points, and warned that its gap or screening isn't converged. Each relaxed cell was searched for lower electronic states, with an open shell's net spin held. A strained one starts from the unstrained structure and magnetic order, so another form may come lower under strain. Dipoles come from the stress less the perfect supercell's, averaged over the defect's own symmetry. Charged formation energies have Kumagai and Oba's correction, with r²SCAN's static permittivity and its slope in the strain. Their dipoles take the band edge's own slope, in place of the program's estimated offset.", "known_error": "Against measurements, and as a share of their mean size, HSE06 missed the volumes of 12 dopants in Si, Ge, GaAs and diamond by 20% on average, the pressure shifts of 16 levels in Si, Ge, GaAs and InP by 19%, and the traceless dipoles of 6 defects in Si and diamond by 26%, with every clear sign right. Most of those levels' shifts are largely the band's own. No other host was checked, and so no oxide or nitride.", "definitions": "Strain and stress are positive in tension. The conventional cell's a lies along x and its b in the plane of x and y, and tensors are listed as xx, yy, zz, yz, xz and xy. The elastic dipole is minus the formation energy's slope in the strain, with the atoms' chemical potentials fixed. The relaxation volume is that energy's slope in the pressure, where 1 Å³ is 6.24 meV/GPa. It's the crystal's change of volume at a fixed number of sites. An atom's listed neighbours are only its nearest, and may leave out bonds that are over about a tenth longer. A charged defect's values depend on where its electrons go, and have the Fermi level tied to the valence band's top unless they name the conduction band. Where a strain splits either edge, dipoles and slopes take its mean, while the series takes the highest valence state and the lowest conduction one. Under biaxial strain the crystal is a film on the named plane with a free face, and under uniaxial stress a bar along the named direction with free sides, both by linear elasticity. Slopes are for the printed orientation under each equivalent plane or direction. The series takes at each sign the one that lowers the energy most, as if the defect could turn. Each charge is oriented and turned by itself, so the difference of two charges' printed slopes needn't be a level's.", "notes": [], "host_crystal": {"space_group": "Fd-3m", "a_b_c_Å": {"HSE06": [5.439, 5.439, 5.439], "DD-r²SCAN": [5.438, 5.438, 5.438], "r²SCAN": [5.444, 5.444, 5.444]}, "volume_per_atom_Å3": {"HSE06": 20.11, "DD-r²SCAN": 20.1, "r²SCAN": 20.17}, "bulk_modulus_GPa": {"HSE06": 98, "DD-r²SCAN": 99, "r²SCAN": 97}, "elastic_constants_in_HSE06_GPa": {"C11": 169, "C12": 63, "C44": 81}, "band_gap_eV": {"HSE06": 1.14, "DD-r²SCAN": 1.13, "r²SCAN": 0.77}, "gap_under_pressure_meV_per_GPa": {"HSE06": -17.8, "DD-r²SCAN": -17.0, "r²SCAN": -17.7, "G₀W₀": -15.4}, "dipole_to_add_per_unit_charge_for_the_conduction_band_in_HSE06_eV": [-1.7, -1.7, -1.7, 0.0, 0.0, 0.0]}, "states": [{"charge": 0, "net_spin_μB": 1, "structure_in_HSE06": {"point_group_within_0.04_Å": "m", "in_words": "One Zn has 3 Si at 2.33 to 2.42 Å, and lies 0.44 Å from a site of Si, which in the perfect crystal has 4 neighbours at a mean 2.35 Å. One In has 3 Si at 2.52 to 2.53 Å and 1 Zn at 2.90 Å, and lies on a site of Si, which in the perfect crystal has 4 neighbours at a mean 2.35 Å. The largest moments, in μB, are 0.17 on Si and 0.10 on Zn.", "nearest_atoms_Å": ["Zn 0.82 0.86 0.82", "In -0.82 -0.86 -0.82", "Si 2.01 1.92 -0.89", "Si -0.89 1.92 2.01", "Si 1.99 -0.91 1.99", "Si -2.21 -2.22 0.78", "Si 0.78 -2.22 -2.21", "Si -2.21 0.75 -2.21"]}, "Bader_charges_and_volumes_in_HSE06": "Zn +0.11 e and 18.8 Å³; In +0.36 e and 24.9 Å³", "elastic_dipole_eV": {"HSE06": [9.5, 7.4, 9.5, -3.0, -6.8, -3.0], "DD-r²SCAN": [8.9, 6.6, 8.9, -3.0, -6.9, -3.0], "r²SCAN": [8.5, 6.2, 8.5, -3.0, -6.8, -3.0]}, "relaxation_volume_Å3": {"HSE06": 14.4, "DD-r²SCAN": 13.2, "r²SCAN": 12.8}, "slopes_of_the_formation_energy": {"meV_per_%_of_biaxial_strain": {"(0 0 1), (1 0 0)": {"HSE06": -98, "DD-r²SCAN": -90, "r²SCAN": -85}, "(0 1 0)": {"HSE06": -136, "DD-r²SCAN": -129, "r²SCAN": -124}}, "meV_per_%_of_strain_under_uniaxial_stress": {"[1 1 0], [0 1 1]": {"HSE06": -14, "DD-r²SCAN": -10, "r²SCAN": -8}, "[1 -1 0], [0 1 -1]": {"HSE06": -78, "DD-r²SCAN": -74, "r²SCAN": -71}, "[1 0 -1]": {"HSE06": -136, "DD-r²SCAN": -133, "r²SCAN": -130}, "[1 0 1]": {"HSE06": 9, "DD-r²SCAN": 13, "r²SCAN": 14}}}}, {"charge": -1, "net_spin_μB": 0, "structure_in_HSE06": {"point_group_within_0.04_Å": "3m", "in_words": "One In has 3 Si at 2.51 to 2.52 Å and 1 Zn at 2.91 Å, and lies on a site of Si, which in the perfect crystal has 4 neighbours at a mean 2.35 Å. One Zn has 3 Si at 2.33 Å, and lies 0.44 Å from a site of Si, which in the perfect crystal has 4 neighbours at a mean 2.35 Å.", "nearest_atoms_Å": ["In -0.84 0.84 0.84", "Zn 0.84 -0.84 -0.84", "Si 1.95 0.88 -1.95", "Si 1.95 -1.95 0.88", "Si -0.88 -1.95 -1.95", "Si -2.20 -0.77 2.20", "Si -2.20 2.20 -0.77", "Si 0.77 2.20 2.20"]}, "Bader_charges_and_volumes_in_HSE06": "In +0.39 e and 24.5 Å³; Zn +0.12 e and 18.2 Å³", "elastic_dipole_eV": {"HSE06": [8.6, 8.6, 8.6, -5.1, 5.1, 5.1], "DD-r²SCAN": [8.1, 8.1, 8.1, -5.2, 5.2, 5.2], "r²SCAN": [7.7, 7.7, 7.7, -5.1, 5.1, 5.1]}, "relaxation_volume_Å3": {"HSE06": 14.1, "DD-r²SCAN": 13.1, "r²SCAN": 12.7}, "relaxation_volume_with_the_Fermi_level_at_the_conduction_band_Å3": {"HSE06": 17.0, "DD-r²SCAN": 15.8, "r²SCAN": 15.5}, "slopes_of_the_formation_energy": {"meV_per_%_of_biaxial_strain": {"(0 0 1), (0 1 0), (1 0 0)": {"HSE06": -109, "DD-r²SCAN": -102, "r²SCAN": -97}}, "meV_per_%_of_strain_under_uniaxial_stress": {"[1 1 0], [1 0 1], [0 1 -1]": {"HSE06": -105, "DD-r²SCAN": -103, "r²SCAN": -100}, "[1 -1 0], [1 0 -1], [0 1 1]": {"HSE06": 3, "DD-r²SCAN": 7, "r²SCAN": 9}}}}], "levels": [{"transition": "(0/-1)", "above_the_valence_band_eV": {"HSE06": 0.25, "DD-r²SCAN": 0.25, "r²SCAN": 0.14}, "growth_of_its_distance_from_the_valence_band_meV_per_GPa": {"HSE06": -2, "DD-r²SCAN": -1, "r²SCAN": 0}, "growth_of_its_distance_from_the_conduction_band_meV_per_GPa": {"HSE06": -16, "DD-r²SCAN": -16, "r²SCAN": -17}}], "agreement_of_the_methods": "Each of the defect's volumes and slopes has 3 methods. Of the 13 that aren't close to zero, they agree on every sign, and their range is a median 10% of the largest size.", "series_in_HSE06": {"hydrostatic_pressure": {"volume_change_%": [-1.5, 0.0, 1.5], "pressure_GPa": [1.52, 0.0, -1.42], "band_gap_eV": [1.109, 1.136, 1.162], "charge_0": {"change_in_formation_energy_meV": [131, 0, -134], "mean_distance_from_Zn_to_its_3_nearest_Si_Å": [2.349, 2.363, 2.377], "mean_distance_from_In_to_its_3_nearest_Si_Å": [2.515, 2.522, 2.53]}, "charge_-1": {"change_in_formation_energy_meV": [128, 0, -131], "mean_distance_from_In_to_its_3_nearest_Si_Å": [2.506, 2.514, 2.523], "mean_distance_from_Zn_to_its_3_nearest_Si_Å": [2.319, 2.33, 2.342]}, "(0/-1)_above_the_valence_band_eV": [0.248, 0.25, 0.253]}, "biaxial_strain_on_(0 0 1)_unless_another_is_named": {"strain_%": [-2.0, -1.0, 0.0, 1.0, 2.0], "stress_GPa": [-3.92, -1.9, 0.0, 1.8, 3.49], "volume_change_per_unit_strain": 1.26, "band_gap_eV": [0.89, 1.015, 1.136, 0.965, 0.799], "rise_of_the_valence_top_beyond_its_mean_slope_meV": [97, 46, 0, 86, 169], "what_spin–orbit_coupling_would_add_to_that_rise_meV": [0, 0, 0, -14, -16], "charge_0": {"plane": ["(0 0 1)", "(0 0 1)", null, "(0 1 0)", "(0 1 0)"], "change_in_formation_energy_meV": [80, 66, 0, -146, -310], "mean_distance_from_Zn_to_its_3_nearest_Si_Å": [2.338, 2.35, 2.363, 2.375, 2.387], "mean_distance_from_In_to_its_3_nearest_Si_Å": [2.514, 2.516, 2.522, 2.528, 2.535]}, "charge_-1": {"change_in_formation_energy_meV": [44, 46, 0, -208, -435], "mean_distance_from_In_to_its_3_nearest_Si_Å": [2.508, 2.509, 2.514, 2.522, 2.531], "mean_distance_from_Zn_to_its_3_nearest_Si_Å": [2.313, 2.321, 2.33, 2.34, 2.351]}, "(0/-1)_above_the_valence_band_eV": [0.214, 0.23, 0.25, 0.189, 0.126]}, "uniaxial_stress_along_[1 1 0]_unless_another_is_named": {"strain_%": [-1.0, 0.0, 1.0], "stress_GPa": [-1.76, 0.0, 1.7], "volume_change_per_unit_strain": 0.59, "band_gap_eV": [1.027, 1.136, 1.048], "rise_of_the_valence_top_beyond_its_mean_slope_meV": [74, 0, 40], "what_spin–orbit_coupling_would_add_to_that_rise_meV": [-13, 0, -5], "charge_0": {"direction": ["[1 0 1]", null, "[1 0 -1]"], "change_in_formation_energy_meV": [-21, 0, -135], "mean_distance_from_Zn_to_its_3_nearest_Si_Å": [2.359, 2.363, 2.37], "mean_distance_from_In_to_its_3_nearest_Si_Å": [2.523, 2.522, 2.527]}, "charge_-1": {"direction": ["[1 -1 0]", null, "[1 1 0]"], "change_in_formation_energy_meV": [-93, 0, -144], "mean_distance_from_In_to_its_3_nearest_Si_Å": [2.514, 2.514, 2.519], "mean_distance_from_Zn_to_its_3_nearest_Si_Å": [2.328, 2.33, 2.337]}, "(0/-1)_above_the_valence_band_eV": [0.179, 0.25, 0.241]}}, "run_times": ["HSE06 relaxation and search for lower states of the perfect supercell, in the DFT code (256 atoms): 30 s on one H200.", "HSE06 relaxation and search for lower states, in the DFT code, 2 runs (256 atoms): 40 to 100 s each on one H100.", "HSE06 relaxations and searches for lower states under strain of the perfect supercell, in the DFT code, 3 runs (256 atoms): 59 to 105 s each on one H100.", "HSE06 relaxations and searches for lower states under strain of the perfect supercell, in the DFT code, 4 runs (256 atoms): 56 to 65 s each on one H200.", "HSE06 relaxations and searches for lower states under strain, in the DFT code, 2 runs (256 atoms): 266 to 295 s each on one H100.", "DD-r²SCAN relaxation and search for lower states of the perfect supercell, in the DFT code (256 atoms): 47 s on one H200.", "DD-r²SCAN relaxation and search for lower states, in the DFT code, 2 runs (256 atoms): 52 to 62 s each on one H100.", "r²SCAN relaxation and search for lower states of the perfect supercell, in the DFT code (256 atoms): 158 s on 16 vCPUs (AMD EPYC).", "r²SCAN relaxation and search for lower states, in the DFT code, 2 runs (256 atoms): 306 to 732 s each on 16 vCPUs (AMD EPYC 9755)."]}